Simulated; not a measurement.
{"material": "Fm-3m YN(100) on F-43m BN(110)", "family": "junctions of semiconductors and insulators", "design": {"substrate": "BN F-43m", "film": "YN", "fit": 1}, "method": "One abrupt interface between two stoichiometric slabs in vacuum, at 0 K, with the film strained to the substrate. Indices are on the axes of each space group's standard setting. Each crystal was relaxed beforehand in r²SCAN+rVV10 in VASP. The learned potential PET-MAD ranked its faces and endings, and with D3 chose the arrangement, and but for magnetic metals and some other magnets set the film's thinning and inner displacements and each slab's far face, which DFT holds as they are. r²SCAN+rVV10 in our DFT code (PAW, 480 eV, dipole correction) relaxed up to 6 Å on each side of the interface, and the same atoms of each slab alone, for up to three pairs of endings. The values are those of the pair with the highest work of separation less the cost of its two cuts, which is the potential's less what the bare slabs gain in DFT. Band edges are those of the unstrained bulk crystals in HSE06, plus any spin–orbit shift from r²SCAN in VASP, lined up by the atoms' potentials in each slab's middle, and followed to the interface along any field there.", "check_against_measurements": {"summary": "The valence offsets were compared with published measurements on 103 pairs, whatever face was measured, and the conduction offsets on 40, many of them derived from measured gaps. They were 0.91 and 0.93 eV off (root mean square). Half of the valence offsets were within 0.38 eV, but 19 missed by over 1 eV, and the worst by 3.9 eV. Sorted afterwards, those with a face that is said to be made neutral by a partly filled plane, or with a warning of a field, did no better than predicting no change, and those with a gap of over 6 eV were about 1.2 eV off. The work and the dipole are unchecked. About a fifth of the library was added after this comparison: most of its magnets, ordered alloys and semimetals, every crystal of over 24 atoms, and those with Pr, Nd or a noble gas.", "properties": {"valence offset": {"bar": "missed, with a mean error in a change of 0.92 eV, against a bar of 0.35 and 1.76 for predicting no change", "least_change_taken_as_resolved": "0.95 eV"}, "conduction offset": {"bar": "missed, with a mean error in a change of 0.70 eV, against a bar of 0.35 and 1.42 for predicting no change", "least_change_taken_as_resolved": "0.95 eV"}}}, "known_limit": "Our DFT code often warns that a k-mesh, which is shifted off Γ, lacks the crystal's symmetry. For 107 bulk crystals with that warning, the HSE06 gaps were within 0.1 eV of VASP's. Its effect on the slabs is untested.", "warnings": ["Nothing tests how far the two crystals would react in time, or whether this interface could be grown. Other faces, endings or oxygen contents can give very different values."], "caution": "Some of these results are doubtful; see the notes after them.", "substrate": {"formula": "BN", "space_group": "F-43m", "lattice_lengths_A": [3.611, 3.611, 3.611], "face": "(110)", "cells_in_the_ending": 1, "outer_planes_before_relaxing": "BN, BN at 1.3 Å, BN at 2.6 Å", "on_the_relaxed_bare_face": "each element's outermost atom lies at a depth of 0.0 Å for N and 0.2 Å for B", "hse06_gap_eV": 5.79, "r2scan_rvv10_gap_without_spin_orbit_coupling_eV": 4.96, "spin_orbit_coupling_included": false, "bare_ionisation_energy_eV": 7.96, "bare_electron_affinity_eV": 2.17}, "film": {"formula": "YN", "space_group": "Fm-3m", "lattice_lengths_A": [4.887, 4.887, 4.887], "face": "(100)", "cells_in_the_ending": 1, "outer_planes_before_relaxing": "YN, YN at 2.4 Å", "on_the_relaxed_bare_face": "each element's outermost atom lies at a depth of 0.0 Å for Y and 0.0 Å for N", "note": "The lattice lengths are the unstrained crystal's, and the bare levels the strained film's.", "hse06_gap_eV": 1.06, "r2scan_rvv10_gap_without_spin_orbit_coupling_eV": 0.55, "spin_orbit_coupling_included": true, "bare_ionisation_energy_eV": 4.12, "bare_electron_affinity_eV": 3.06}, "fit": "3 cells of YN(100) on 4 of BN(110), with [001] along [1-10], in 36.9 Å² and 148 atoms; the film is strained by +4.5% and −1.5% in the plane and −0.3% along its normal", "values": {"valence_offset_eV": 1.34, "conduction_offset_eV": -3.39, "work_of_separation_J_per_m2": 1.26, "shortest_distance_across_A": 1.44, "interface_dipole_eV": -2.49, "alignment": "straddling (type I), with the lower conduction edge in YN and the higher valence edge in YN"}, "standard_errors": {}, "definitions": {"valence_offset_eV": "The film's valence edge less the substrate's.", "conduction_offset_eV": "The film's conduction edge less the substrate's.", "work_of_separation_J_per_m2": "The energy to part the interface into two relaxed slabs, with the film still strained.", "shortest_distance_across_A": "The shortest distance between an atom of the substrate and one of the film.", "interface_dipole_eV": "How far joining raises the film's levels against the substrate's, from where a common vacuum level puts them."}, "search": ["the learned potential PET-MAD, with D3's dispersion, relaxed 32 placings, and has a work of separation of 0.95 J/m² for this one", "BN ends, before relaxing and in one cell of its face, in BN, BN at 1.3 Å, BN at 2.6 Å", "YN ends, before relaxing and in one cell of its face, in YN, YN at 2.4 Å"], "other_endings": [], "bonding": "shortest distance across 1.44 Å (N–B, the film's atom first); contacts within 1.17 times their covalent radii and 0.7 Å of both atoms' shortest: N–B 2.7 per nm² at 1.44 Å, Y–N 16.3 per nm² at 2.52–2.84 Å, Y–B 8.1 per nm² at 2.62–3.04 Å", "structure": {"cell_A": [[-5.106, 0.0, 0.0], [-2.553, -7.221, 0.0], [0.0, 0.0, 50.4]], "symbols": "B N B N B N B N B N B N B N B N B N B N B N B N B N B N B N B N B N B N B N B N B N B N B N B N B N B N B N B N B N B N B N B N B N B N B N B N B N B N B N B N B N B N B N B N Y N Y N Y N Y N Y N Y N Y N Y N Y N Y N Y N Y N Y N Y N Y N Y N Y N Y N Y N Y N Y N Y N Y N Y N Y N Y N Y N Y N Y N Y N", "substrate_atoms": 88, "positions_from_the_learned_potential_A": [[-5.11, -0.19, 6.78], [-3.83, -0.85, 6.56], [-3.83, -1.81, 7.78], [-5.11, -2.69, 7.8], [-5.11, -3.61, 9.12], [-3.83, -0.9, 9.1], [-3.83, -1.81, 10.37], [-5.11, -2.71, 10.37], [-5.11, -0.0, 11.65], [-3.83, -0.9, 11.65], [-3.83, -1.81, 12.93], [-5.11, -2.71, 12.93], [-5.11, -3.61, 14.2], [-3.83, -0.9, 14.2], [-3.83, -1.81, 15.48], [-5.11, -2.71, 15.48], [-5.11, -3.61, 16.72], [-3.83, -0.9, 16.75], [-3.83, -1.8, 18.04], [-5.11, -2.68, 18.06], [-5.11, -3.79, 19.07], [-3.82, -0.85, 19.31], [-2.55, -0.19, 6.78], [-1.28, -0.85, 6.56], [-1.28, -1.81, 7.78], [-2.55, -2.69, 7.8], [-2.55, -3.61, 9.12], [-1.28, -0.9, 9.1], [-1.28, -1.81, 10.37], [-2.55, -2.71, 10.37], [-2.55, -0.0, 11.65], [-1.28, -0.9, 11.65], [-1.28, -1.81, 12.93], [-2.55, -2.71, 12.93], [-2.55, -3.61, 14.2], [-1.28, -0.9, 14.2], [-1.28, -1.81, 15.48], [-2.55, -2.71, 15.48], [-2.55, -3.61, 16.72], [-1.28, -0.9, 16.76], [-1.28, -1.8, 18.05], [-2.55, -2.67, 18.06], [-2.55, -3.76, 19.07], [-1.28, -0.82, 19.32], [-5.11, -3.8, 6.78], [-3.83, -4.46, 6.56], [-3.83, -5.42, 7.78], [-5.11, -6.3, 7.8], [-2.55, -0.0, 9.12], [-3.83, -4.51, 9.1], [-3.83, -5.42, 10.37], [-5.11, -6.32, 10.37], [-5.11, -3.61, 11.65], [-3.83, -4.51, 11.65], [-3.83, -5.42, 12.93], [-5.11, -6.32, 12.93], [-2.55, 0.0, 14.2], [-3.83, -4.51, 14.2], [-3.83, -5.42, 15.48], [-5.11, -6.32, 15.48], [-2.55, -0.0, 16.72], [-3.83, -4.51, 16.76], [-3.83, -5.41, 18.05], [-5.11, -6.28, 18.06], [-2.56, -0.17, 19.04], [-3.82, -4.43, 19.31], [-2.55, -3.8, 6.78], [-6.38, -4.46, 6.56], [-6.38, -5.42, 7.78], [-2.55, -6.3, 7.8], [-5.11, -0.0, 9.12], [-6.38, -4.51, 9.1], [-6.38, -5.42, 10.37], [-2.55, -6.32, 10.37], [-2.55, -3.61, 11.65], [-6.38, -4.51, 11.65], [-6.38, -5.42, 12.93], [-2.55, -6.32, 12.93], [-5.11, 0.0, 14.2], [-6.38, -4.51, 14.2], [-6.38, -5.42, 15.48], [-2.55, -6.32, 15.48], [-0.0, -0.0, 16.72], [-6.38, -4.51, 16.76], [-6.39, -5.41, 18.04], [-2.55, -6.29, 18.07], [-5.1, -0.17, 19.1], [-6.39, -4.45, 19.33], [-2.02, -2.69, 43.84], [-4.57, -2.69, 43.81], [-4.56, -2.68, 41.48], [-2.03, -2.68, 41.5], [-2.02, -2.68, 39.04], [-2.02, -5.09, 39.04], [-4.57, -2.68, 36.61], [-2.02, -2.68, 36.61], [-2.02, -2.68, 34.17], [-2.02, -0.28, 34.17], [-4.57, -2.68, 31.74], [-2.02, -2.68, 31.74], [-2.02, -2.68, 29.3], [-2.02, -5.09, 29.3], [-4.57, -2.68, 26.87], [-2.02, -2.68, 26.87], [-2.0, -2.7, 24.4], [-2.02, -0.29, 24.44], [-4.5, -2.68, 22.02], [-2.15, -2.7, 22.12], [-4.57, -5.09, 43.84], [-2.02, -5.09, 43.81], [-2.01, -5.09, 41.48], [-4.58, -5.09, 41.5], [-4.57, -5.09, 39.04], [-2.02, -0.28, 39.04], [-2.02, -5.09, 36.61], [-4.57, -5.09, 36.61], [-4.57, -5.09, 34.17], [-4.57, -2.68, 34.17], [-2.02, -5.09, 31.74], [-4.57, -5.09, 31.74], [-4.57, -5.09, 29.3], [-2.02, -0.28, 29.3], [-2.02, -5.09, 26.87], [-4.57, -5.09, 26.87], [-4.56, -5.1, 24.41], [-4.57, -2.68, 24.42], [-1.95, -5.09, 21.93], [-4.7, -5.12, 22.16], [-4.57, -0.28, 43.84], [-2.02, -0.28, 43.81], [-2.01, -0.28, 41.48], [-4.58, -0.28, 41.5], [-4.57, -0.28, 39.04], [-4.57, -2.68, 39.04], [-2.02, -0.28, 36.61], [-4.57, -0.28, 36.61], [-4.57, -0.28, 34.17], [-2.02, -5.09, 34.17], [-2.02, -0.28, 31.74], [-4.57, -0.28, 31.74], [-4.57, -0.28, 29.3], [-4.57, -2.68, 29.3], [-2.02, -0.28, 26.87], [-4.57, -0.28, 26.87], [-4.55, -0.26, 24.41], [-2.02, -5.08, 24.46], [-1.95, -0.29, 22.0], [-4.71, -0.24, 22.15]], "relaxed_positions_A": [[-5.11, -0.19, 6.78], [-3.83, -0.85, 6.56], [-3.83, -1.81, 7.78], [-5.11, -2.69, 7.8], [-5.11, -3.61, 9.12], [-3.83, -0.9, 9.1], [-3.83, -1.81, 10.37], [-5.11, -2.71, 10.37], [-5.11, 0.0, 11.65], [-3.83, -0.9, 11.65], [-3.83, -1.81, 12.93], [-5.11, -2.71, 12.93], [-5.11, -3.61, 14.2], [-3.83, -0.9, 14.2], [-3.83, -1.81, 15.48], [-5.11, -2.71, 15.48], [-5.11, -3.63, 16.7], [-3.83, -0.91, 16.77], [-3.83, -1.81, 18.05], [-5.1, -2.69, 18.03], [-5.11, -3.82, 18.98], [-3.8, -1.0, 19.39], [-2.55, -0.19, 6.78], [-1.28, -0.85, 6.56], [-1.28, -1.81, 7.78], [-2.55, -2.69, 7.8], [-2.55, -3.61, 9.12], [-1.28, -0.9, 9.1], [-1.28, -1.81, 10.37], [-2.55, -2.71, 10.37], [-2.55, 0.0, 11.65], [-1.28, -0.9, 11.65], [-1.28, -1.81, 12.93], [-2.55, -2.71, 12.93], [-2.55, -3.61, 14.2], [-1.28, -0.9, 14.2], [-1.28, -1.81, 15.48], [-2.55, -2.71, 15.48], [-2.56, -3.63, 16.73], [-1.28, -0.9, 16.77], [-1.27, -1.81, 18.05], [-2.55, -2.7, 18.03], [-2.56, -3.74, 19.11], [-1.31, -0.99, 19.39], [-5.11, -3.8, 6.78], [-3.83, -4.46, 6.56], [-3.83, -5.42, 7.78], [-5.11, -6.3, 7.8], [-2.55, -0.0, 9.12], [-3.83, -4.51, 9.1], [-3.83, -5.42, 10.37], [-5.11, -6.32, 10.37], [-5.11, -3.61, 11.65], [-3.83, -4.51, 11.65], [-3.83, -5.42, 12.93], [-5.11, -6.32, 12.93], [-2.55, 0.0, 14.2], [-3.83, -4.51, 14.2], [-3.83, -5.42, 15.48], [-5.11, -6.32, 15.48], [-2.55, -0.02, 16.75], [-3.84, -4.52, 16.74], [-3.8, -5.48, 18.06], [-5.11, -6.36, 18.09], [-2.55, -0.21, 19.15], [-3.84, -4.45, 19.32], [-2.55, -3.8, 6.78], [-6.38, -4.46, 6.56], [-6.38, -5.42, 7.78], [-2.55, -6.3, 7.8], [-5.11, -0.0, 9.12], [-6.38, -4.51, 9.1], [-6.38, -5.42, 10.37], [-2.55, -6.32, 10.37], [-2.55, -3.61, 11.65], [-6.38, -4.51, 11.65], [-6.38, -5.42, 12.93], [-2.55, -6.32, 12.93], [-5.11, 0.0, 14.2], [-6.38, -4.51, 14.2], [-6.38, -5.42, 15.48], [-2.55, -6.32, 15.48], [0.0, 0.03, 16.8], [-6.37, -4.51, 16.74], [-6.42, -5.48, 18.05], [-2.56, -6.26, 18.0], [-5.1, -0.94, 20.11], [-6.39, -4.44, 19.32], [-2.51, -3.49, 43.41], [-5.06, -3.49, 43.38], [-5.05, -3.48, 41.05], [-2.52, -3.48, 41.07], [-2.51, -3.48, 38.61], [-2.51, -5.89, 38.61], [-5.06, -3.48, 36.18], [-2.51, -3.48, 36.18], [-2.51, -3.48, 33.74], [-2.51, -1.07, 33.74], [-5.06, -3.48, 31.31], [-2.51, -3.48, 31.31], [-2.51, -3.48, 28.87], [-2.51, -5.89, 28.87], [-5.06, -3.48, 26.44], [-2.51, -3.48, 26.44], [-2.5, -3.49, 24.03], [-2.49, -1.08, 24.02], [-5.0, -3.63, 21.66], [-2.58, -3.44, 21.76], [-5.06, -5.89, 43.41], [-2.51, -5.89, 43.38], [-2.5, -5.89, 41.05], [-5.07, -5.89, 41.07], [-5.06, -5.89, 38.61], [-2.51, -1.07, 38.61], [-2.51, -5.89, 36.18], [-5.06, -5.89, 36.18], [-5.06, -5.89, 33.74], [-5.06, -3.48, 33.74], [-2.51, -5.89, 31.31], [-5.06, -5.89, 31.31], [-5.06, -5.89, 28.87], [-2.51, -1.07, 28.87], [-2.51, -5.89, 26.44], [-5.06, -5.89, 26.44], [-5.06, -5.92, 24.01], [-5.06, -3.47, 23.96], [-2.43, -5.71, 21.42], [-5.15, -5.94, 21.73], [-5.06, -1.08, 43.41], [-2.51, -1.08, 43.38], [-2.5, -1.08, 41.05], [-5.07, -1.08, 41.07], [-5.06, -1.07, 38.61], [-5.06, -3.48, 38.61], [-2.51, -1.07, 36.18], [-5.06, -1.07, 36.18], [-5.06, -1.07, 33.74], [-2.51, -5.89, 33.74], [-2.51, -1.07, 31.31], [-5.06, -1.07, 31.31], [-5.06, -1.07, 28.87], [-5.06, -3.48, 28.87], [-2.51, -1.07, 26.44], [-5.06, -1.07, 26.44], [-5.07, -1.04, 24.0], [-2.51, -5.9, 23.99], [-2.51, -1.12, 21.6], [-5.1, -0.99, 21.55]], "largest_force_eV_per_A": 0.176}, "notes_on_the_results": {"warnings": ["The joined cell has rearranged, moving an atom of B in BN by 1.2 Å, and another search could end elsewhere."]}, "run_times": ["structure search with the learned potential PET-MAD and D3 (148 atoms): 380 s on 16 vCPUs (AMD EPYC).", "r²SCAN+rVV10 potentials and edges of a bulk crystal in our DFT code, 2 runs (2 atoms): 4 to 5 s each on 16 vCPUs (AMD EPYC).", "HSE06 band edges of a bulk crystal in our DFT code, 2 runs (2 atoms): 5 to 6 s each on 16 vCPUs (AMD EPYC).", "r²SCAN+rVV10 relaxation of a slab in our DFT code, 4 runs (60 to 148 atoms): 53 to 487 s each on 16 vCPUs (AMD EPYC, Intel Xeon).", "r²SCAN+rVV10 single point of a slab in our DFT code, 3 runs (60 to 148 atoms): 43 to 116 s each on 16 vCPUs (AMD EPYC)."]}